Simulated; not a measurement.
{"series": "Mo clusters on bare RuAl(110)", "what_changes": "the number of atoms", "about": "These values are gathered from the members' own records, and the series may have further members that aren't given here. A pair of members is compared in the methods that have both. The methods disagree on it if two put it in opposite orders, each by more than any stated margin, and it's otherwise too close to tell if one is within that margin. Signs are counted likewise. A percentage is null where the mean size is within the margin. Agreement between methods doesn't show that they're right.", "quantities": [{"quantity": "binding of the last atom, against a lone adatom, in eV", "methods_and_checks": ["Slab DFT in our DFT code, on the lowest flat and heaped clusters that a search with learned potentials and DFT found. Each semilocal method relaxed those, and any hybrid's or VASP's values are single points. A positive binding is a gain. One that breaks or much stretches a bond of the slab counts as reacted, and is used only where no other was found, or where most clusters react. A cluster is heaped if an atom sits on top of others, or stands over 1.2 Å above one and clearly further from the slab, so an upright one counts. Any other is called flat, and can be tilted, puckered or even three-dimensional. Either may be a saddle. This method missed our own marks against measurements. In r²SCAN+rVV10, dimers' binding on metals had a median error of 47% (0.09 eV; always guessing the measured median gives 34%), too strong in 6 of 14, with the right sign in 10 of 11 changes over 0.1 eV. Lone atoms' binding, nearly all on metals, had a median error of 26% (0.53 eV; always guessing the measured median gives 15%), too strong in 21 of 26, with the right sign in 48 of 62 changes over 0.1 eV. Whether the flat cluster of six is the lower gave the observed wetting in 50 of 59 pairs, and wrongly said 'wets' in 9 and 'does not wet' in 0, while guessing that metals alone are wetted gets 50. No nitride, silica or passivated face was among these. The search can miss a form's lowest cluster, and the slab, its mesh or a sheet's cell can be too small. A search of twice the effort from another seed, on 25 random pairs whose surface mostly stays intact, ended over 0.1 eV lower for 8 of 129 structures and as much higher for 1 (by at most 1.2 eV, or 11% of that one's binding against free atoms). It found 6 forms that the first hadn't, and missed 3. With a denser mesh (and a metal one layer thicker) or a wider sheet, the binding per atom of 12 clusters of four against free atoms moved by at most 0.09 eV (2%). Heaped less flat moved by at most 0.11 eV (10% of its mean size), but for one case whose new search missed the lowest heap, by 2.0 eV."], "members": [{"member": "2 atoms", "note": "Its own record lists doubts.", "PBEsol": -0.05, "RPBE": 0.11}, {"member": "3 atoms", "note": "Its own record lists doubts.", "PBEsol": 0.62, "RPBE": 0.72}, {"member": "4 atoms", "note": "Its own record lists doubts.", "PBEsol": 0.42, "r²SCAN+rVV10": 0.61, "RPBE": 0.61}, {"member": "5 atoms", "note": "Its own record lists doubts.", "PBEsol": 0.81, "r²SCAN+rVV10": 0.68, "RPBE": 0.73}, {"member": "6 atoms", "note": "Its own record lists doubts.", "PBEsol": 0.56, "RPBE": 0.44}]}, {"quantity": "energy per atom over the bulk metal, in eV", "methods_and_checks": ["Slab DFT in our DFT code, on the lowest flat and heaped clusters that a search with learned potentials and DFT found. Each semilocal method relaxed those, and any hybrid's or VASP's values are single points. A positive binding is a gain. One that breaks or much stretches a bond of the slab counts as reacted, and is used only where no other was found, or where most clusters react. A cluster is heaped if an atom sits on top of others, or stands over 1.2 Å above one and clearly further from the slab, so an upright one counts. Any other is called flat, and can be tilted, puckered or even three-dimensional. Either may be a saddle. This method missed our own marks against measurements. In r²SCAN+rVV10, dimers' binding on metals had a median error of 47% (0.09 eV; always guessing the measured median gives 34%), too strong in 6 of 14, with the right sign in 10 of 11 changes over 0.1 eV. Lone atoms' binding, nearly all on metals, had a median error of 26% (0.53 eV; always guessing the measured median gives 15%), too strong in 21 of 26, with the right sign in 48 of 62 changes over 0.1 eV. Whether the flat cluster of six is the lower gave the observed wetting in 50 of 59 pairs, and wrongly said 'wets' in 9 and 'does not wet' in 0, while guessing that metals alone are wetted gets 50. No nitride, silica or passivated face was among these. The search can miss a form's lowest cluster, and the slab, its mesh or a sheet's cell can be too small. A search of twice the effort from another seed, on 25 random pairs whose surface mostly stays intact, ended over 0.1 eV lower for 8 of 129 structures and as much higher for 1 (by at most 1.2 eV, or 11% of that one's binding against free atoms). It found 6 forms that the first hadn't, and missed 3. With a denser mesh (and a metal one layer thicker) or a wider sheet, the binding per atom of 12 clusters of four against free atoms moved by at most 0.09 eV (2%). Heaped less flat moved by at most 0.11 eV (10% of its mean size), but for one case whose new search missed the lowest heap, by 2.0 eV."], "members": [{"member": "2 atoms", "note": "Its own record lists doubts.", "PBEsol": 1.46, "r²SCAN+rVV10": 1.4, "RPBE": 1.35}, {"member": "3 atoms", "note": "Its own record lists doubts.", "PBEsol": 1.24, "r²SCAN+rVV10": 1.24, "RPBE": 1.13}, {"member": "4 atoms", "note": "Its own record lists doubts.", "PBEsol": 1.18, "r²SCAN+rVV10": 1.15, "RPBE": 1.04}, {"member": "5 atoms", "note": "Its own record lists doubts.", "PBEsol": 1.07, "r²SCAN+rVV10": 1.07, "RPBE": 0.97}, {"member": "6 atoms", "note": "Its own record lists doubts.", "PBEsol": 1.04, "r²SCAN+rVV10": 1.05, "RPBE": 0.97}], "agreement": {"margin": 0.04, "all methods": {"on_each_member's_sign": {"agree": 5, "disagree": 0}, "on_each_pair's_order": {"agree": 9, "disagree": 0, "too_close_to_tell": 1}}, "r²SCAN+rVV10 against PBEsol": {"on_each_member's_sign": {"agree": 5, "disagree": 0}, "on_each_pair's_order": {"agree": 9, "disagree": 0, "too_close_to_tell": 1}, "mean_difference": -0.016, "mean_absolute_difference_as_percent_of_the_mean_size": 1.7, "mean_absolute_difference_in_changes_between_members_as_percent_of_their_mean_size": 16.8}, "RPBE against PBEsol": {"on_each_member's_sign": {"agree": 5, "disagree": 0}, "on_each_pair's_order": {"agree": 9, "disagree": 0, "too_close_to_tell": 1}, "mean_difference": -0.106, "mean_absolute_difference_as_percent_of_the_mean_size": 8.8, "mean_absolute_difference_in_changes_between_members_as_percent_of_their_mean_size": 14.9}}}, {"quantity": "heaped less flat, for the whole cluster (positive if flat is lower), in eV", "methods_and_checks": ["Slab DFT in our DFT code, on the lowest flat and heaped clusters that a search with learned potentials and DFT found. Each semilocal method relaxed those, and any hybrid's or VASP's values are single points. A positive binding is a gain. One that breaks or much stretches a bond of the slab counts as reacted, and is used only where no other was found, or where most clusters react. A cluster is heaped if an atom sits on top of others, or stands over 1.2 Å above one and clearly further from the slab, so an upright one counts. Any other is called flat, and can be tilted, puckered or even three-dimensional. Either may be a saddle. This method missed our own marks against measurements. In r²SCAN+rVV10, dimers' binding on metals had a median error of 47% (0.09 eV; always guessing the measured median gives 34%), too strong in 6 of 14, with the right sign in 10 of 11 changes over 0.1 eV. Lone atoms' binding, nearly all on metals, had a median error of 26% (0.53 eV; always guessing the measured median gives 15%), too strong in 21 of 26, with the right sign in 48 of 62 changes over 0.1 eV. Whether the flat cluster of six is the lower gave the observed wetting in 50 of 59 pairs, and wrongly said 'wets' in 9 and 'does not wet' in 0, while guessing that metals alone are wetted gets 50. No nitride, silica or passivated face was among these. The search can miss a form's lowest cluster, and the slab, its mesh or a sheet's cell can be too small. A search of twice the effort from another seed, on 25 random pairs whose surface mostly stays intact, ended over 0.1 eV lower for 8 of 129 structures and as much higher for 1 (by at most 1.2 eV, or 11% of that one's binding against free atoms). It found 6 forms that the first hadn't, and missed 3. With a denser mesh (and a metal one layer thicker) or a wider sheet, the binding per atom of 12 clusters of four against free atoms moved by at most 0.09 eV (2%). Heaped less flat moved by at most 0.11 eV (10% of its mean size), but for one case whose new search missed the lowest heap, by 2.0 eV."], "members": [{"member": "3 atoms", "note": "Its own record lists doubts.", "PBEsol": 2.3, "r²SCAN+rVV10": 2.48, "RPBE": 2.09}, {"member": "4 atoms", "note": "Its own record lists doubts.", "PBEsol": 1.53, "r²SCAN+rVV10": 1.84, "RPBE": 1.52}, {"member": "5 atoms", "note": "Its own record lists doubts.", "PBEsol": 0.43, "r²SCAN+rVV10": 0.6, "RPBE": 0.46}, {"member": "6 atoms", "note": "Its own record lists doubts.", "PBEsol": 0.65, "r²SCAN+rVV10": 0.76, "RPBE": 0.46}], "agreement": {"margin": 0.05, "all methods": {"on_each_member's_sign": {"agree": 4, "disagree": 0}, "on_each_pair's_order": {"agree": 5, "disagree": 0, "too_close_to_tell": 1}}, "r²SCAN+rVV10 against PBEsol": {"on_each_member's_sign": {"agree": 4, "disagree": 0}, "on_each_pair's_order": {"agree": 6, "disagree": 0}, "mean_difference": 0.193, "mean_absolute_difference_as_percent_of_the_mean_size": 15.7, "mean_absolute_difference_in_changes_between_members_as_percent_of_their_mean_size": 9.4}, "RPBE against PBEsol": {"on_each_member's_sign": {"agree": 4, "disagree": 0}, "on_each_pair's_order": {"agree": 5, "disagree": 0, "too_close_to_tell": 1}, "mean_difference": -0.095, "mean_absolute_difference_as_percent_of_the_mean_size": 9.0, "mean_absolute_difference_in_changes_between_members_as_percent_of_their_mean_size": 13.9}}}]}